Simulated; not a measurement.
{"material": "P4/nmm NdOCl(001) on P4/nmm BiOF(001)", "family": "junctions of semiconductors and insulators", "design": {"substrate": "BiOF", "film": "NdOCl", "fit": 1}, "method": "One abrupt interface between two stoichiometric slabs in vacuum, at 0 K, with the film strained to the substrate. Indices are on the axes of each space group's standard setting. Each crystal was relaxed beforehand in r²SCAN+rVV10 in VASP. The learned potential PET-MAD ranked its faces and endings, and with D3 chose the arrangement, and but for magnetic metals and some other magnets set the film's thinning and inner displacements and each slab's far face, which DFT holds as they are. r²SCAN+rVV10 in our DFT code (PAW, 480 eV, dipole correction) relaxed up to 6 Å on each side of the interface, and the same atoms of each slab alone, for up to three pairs of endings. The values are those of the pair with the highest work of separation less the cost of its two cuts, which is the potential's less what the bare slabs gain in DFT. Band edges are those of the unstrained bulk crystals in HSE06, plus any spin–orbit shift, lined up by the atoms' potentials in each slab's middle, and followed to the interface along any field there. The spin–orbit shifts of BiOF are HSE06's own, on that build. They're how far the whole zone's edges move, against the mean potential, when the coupling is turned on. The spin–orbit shifts of NdOCl are from r²SCAN in VASP.", "check_against_measurements": {"summary": "The valence offsets were compared with published measurements on 103 pairs, whatever face was measured, and the conduction offsets on 40, many of them derived from measured gaps. They were 0.91 and 0.93 eV off (root mean square). Half of the valence offsets were within 0.38 eV, but 19 missed by over 1 eV, and the worst by 3.9 eV. Sorted afterwards, those with a face that is said to be made neutral by a partly filled plane, or with a warning of a field, did no better than predicting no change, and those with a gap of over 6 eV were about 1.2 eV off. The work and the dipole are unchecked. About a fifth of the library was added after this comparison: most of its magnets, ordered alloys and semimetals, every crystal of over 24 atoms, and those with Pr, Nd or a noble gas.", "properties": {"valence offset": {"bar": "missed, with a mean error in a change of 0.92 eV, against a bar of 0.35 and 1.76 for predicting no change", "least_change_taken_as_resolved": "0.95 eV"}, "conduction offset": {"bar": "missed, with a mean error in a change of 0.70 eV, against a bar of 0.35 and 1.42 for predicting no change", "least_change_taken_as_resolved": "0.95 eV"}}}, "warnings": ["The 4f electrons of Nd are held in the core, as for a trivalent atom, by pslibrary's PAW files with an added f projector that was set by agreement with VASP.", "In real NdOCl, 4f levels can lie inside this gap, which may then be narrower by half an eV or more, and neither code has them.", "Nothing tests how far the two crystals would react in time, or whether this interface could be grown. Other faces, endings or oxygen contents can give very different values."], "caution": "Some of these results are doubtful; see the notes after them.", "substrate": {"formula": "BiOF", "space_group": "P4/nmm", "lattice_lengths_A": [3.729, 3.729, 6.179], "face": "(001)", "cells_in_the_ending": 1, "outer_planes_before_relaxing": "F, Bi at 0.8 Å, O₂ at 2.1 Å", "on_the_relaxed_bare_face": "each element's outermost atom lies at a depth of 0.0 Å for F, 0.8 Å for Bi and 2.1 Å for O", "hse06_gap_eV": 4.09, "r2scan_rvv10_gap_without_spin_orbit_coupling_eV": 3.78, "spin_orbit_coupling_included": true, "bare_ionisation_energy_eV": 7.47, "bare_electron_affinity_eV": 3.38}, "film": {"formula": "NdOCl", "space_group": "P4/nmm", "lattice_lengths_A": [4.031, 4.031, 6.765], "face": "(001)", "cells_in_the_ending": 1, "outer_planes_before_relaxing": "Cl, Nd at 1.3 Å, O₂ at 2.5 Å", "on_the_relaxed_bare_face": "each element's outermost atom lies at a depth of 0.0 Å for Cl, 1.4 Å for Nd and 2.5 Å for O", "note": "The lattice lengths are the unstrained crystal's, and the bare levels the strained film's.", "hse06_gap_eV": 5.94, "r2scan_rvv10_gap_without_spin_orbit_coupling_eV": 5.06, "spin_orbit_coupling_included": true, "bare_ionisation_energy_eV": 8.06, "bare_electron_affinity_eV": 2.12}, "fit": "4 cells of NdOCl(001) on 5 of BiOF(001), with [010] along [120], in 69.5 Å² and 162 atoms; the film is strained by +3.4% and +3.4% in the plane and −3.9% along its normal", "values": {"valence_offset_eV": 0.83, "conduction_offset_eV": 2.69, "work_of_separation_J_per_m2": 0.52, "shortest_distance_across_A": 2.45, "interface_dipole_eV": 1.42, "alignment": "staggered (type II), with the lower conduction edge in BiOF and the higher valence edge in NdOCl"}, "standard_errors": {}, "definitions": {"valence_offset_eV": "The film's valence edge less the substrate's.", "conduction_offset_eV": "The film's conduction edge less the substrate's.", "work_of_separation_J_per_m2": "The energy to part the interface into two relaxed slabs, with the film still strained.", "shortest_distance_across_A": "The shortest distance between an atom of the substrate and one of the film.", "interface_dipole_eV": "How far joining raises the film's levels against the substrate's, from where a common vacuum level puts them."}, "search": ["the learned potential PET-MAD, with D3's dispersion, relaxed 32 placings, and has a work of separation of 0.52 J/m² for this one", "BiOF ends, before relaxing and in one cell of its face, in F, Bi at 0.8 Å, O₂ at 2.1 Å", "NdOCl ends, before relaxing and in one cell of its face, in Cl, Nd at 1.3 Å, O₂ at 2.5 Å", "the potential has no spin, and was given La in place of Nd"], "other_endings": [], "bonding": "shortest distance across 2.45 Å (Nd–F, the film's atom first); contacts within 1.17 times their covalent radii and 0.7 Å of both atoms' shortest: Nd–F 5.8 per nm² at 2.45–2.48 Å, Cl–Bi 2.9 per nm² at 2.92 Å", "structure": {"cell_A": [[3.729, 7.458, 0.0], [-7.458, 3.729, 0.0], [0.0, 0.0, 50.4]], "symbols": "F Bi O O Bi F F Bi O O Bi F F Bi O O Bi F F Bi O O Bi F F Bi O O Bi F F Bi O O Bi F F Bi O O Bi F F Bi O O Bi F F Bi O O Bi F F Bi O O Bi F F Bi O O Bi F F Bi O O Bi F F Bi O O Bi F F Bi O O Bi F F Bi O O Bi F Cl Nd O O Nd Cl Cl Nd O O Nd Cl Cl Nd O O Nd Cl Cl Nd O O Nd Cl Cl Nd O O Nd Cl Cl Nd O O Nd Cl Cl Nd O O Nd Cl Cl Nd O O Nd Cl Cl Nd O O Nd Cl Cl Nd O O Nd Cl Cl Nd O O Nd Cl Cl Nd O O Nd Cl", "substrate_atoms": 90, "positions_from_the_learned_potential_A": [[-1.73, 3.9, 6.78], [-3.83, 5.47, 7.6], [-3.74, 3.71, 8.91], [-1.88, 5.58, 8.91], [-1.91, 3.67, 10.2], [-3.68, 5.67, 11.07], [-1.86, 3.73, 12.95], [-3.73, 5.59, 13.8], [-3.73, 3.73, 15.1], [-1.86, 5.59, 15.1], [-1.86, 3.73, 16.39], [-3.73, 5.59, 17.24], [-1.79, 3.76, 19.19], [-3.76, 5.45, 20.05], [-3.75, 3.65, 21.41], [-1.92, 5.54, 21.35], [-1.86, 3.73, 22.65], [-3.92, 4.67, 23.99], [-1.73, 7.63, 6.78], [-3.83, 9.2, 7.6], [-3.74, 7.44, 8.91], [-1.88, 9.3, 8.91], [-1.91, 7.4, 10.2], [-3.68, 9.4, 11.07], [-1.86, 7.46, 12.95], [-3.73, 9.32, 13.8], [-3.73, 7.46, 15.1], [-1.86, 9.32, 15.1], [-1.86, 7.46, 16.39], [-3.73, 9.32, 17.24], [-1.58, 7.53, 19.18], [-3.74, 9.33, 19.94], [-3.75, 7.43, 21.11], [-1.87, 9.27, 21.25], [-2.0, 7.51, 22.55], [-3.73, 9.32, 23.09], [-5.46, 3.9, 6.78], [-0.1, 1.75, 7.6], [3.71, 7.44, 8.91], [-5.61, 5.58, 8.91], [-5.64, 3.67, 10.2], [0.05, 1.94, 11.07], [-5.59, 3.73, 12.95], [0.0, 1.86, 13.8], [0.0, 0.0, 15.1], [-5.59, 5.59, 15.1], [-5.59, 3.73, 16.39], [0.0, 1.86, 17.24], [-5.37, 3.58, 19.16], [0.02, 2.0, 20.04], [-7.44, 3.75, 21.13], [-5.59, 5.59, 21.34], [-5.64, 3.63, 22.62], [0.19, 2.79, 23.99], [-5.46, 7.63, 6.78], [-0.1, 5.47, 7.6], [-0.02, 3.71, 8.91], [1.84, 5.58, 8.91], [1.82, 3.67, 10.2], [0.05, 5.67, 11.07], [1.86, 3.73, 12.95], [-0.0, 5.59, 13.8], [0.0, 3.73, 15.1], [1.86, 5.59, 15.1], [1.86, 3.73, 16.39], [-0.0, 5.59, 17.24], [1.61, 3.9, 19.16], [-0.01, 5.62, 19.96], [0.02, 3.81, 21.41], [1.86, 5.65, 21.25], [1.9, 3.83, 22.62], [1.25, 5.78, 24.06], [2.0, 7.63, 6.78], [-0.1, 9.2, 7.6], [-0.02, 7.44, 8.91], [-1.88, 1.85, 8.91], [1.82, 7.4, 10.2], [-3.68, 1.94, 11.07], [1.86, 7.46, 12.95], [-3.73, 1.86, 13.8], [0.0, 7.46, 15.1], [-1.86, 1.86, 15.1], [1.86, 7.46, 16.39], [-3.73, 1.86, 17.24], [1.6, 7.41, 19.18], [-0.0, 9.25, 19.98], [-0.0, 7.47, 21.53], [-1.8, 1.92, 21.35], [1.99, 7.41, 22.55], [-1.27, 9.13, 24.08], [1.85, 6.53, 43.62], [-2.81, 1.87, 42.23], [-0.01, 7.46, 41.05], [-0.94, 0.93, 41.05], [1.85, 6.53, 39.88], [-2.81, 1.87, 38.51], [1.85, 6.53, 36.82], [-2.81, 1.87, 35.53], [-0.01, 7.46, 34.42], [-0.95, 0.93, 34.42], [1.85, 6.53, 33.31], [-2.81, 1.87, 32.01], [1.85, 6.53, 30.33], [-2.79, 1.87, 28.94], [-0.01, 7.46, 27.74], [-0.95, 0.93, 27.83], [1.84, 6.5, 26.59], [-2.49, 1.81, 25.21], [-0.01, 2.8, 43.62], [-0.94, 5.59, 42.23], [-1.87, 3.73, 41.05], [0.92, 4.66, 41.05], [-0.01, 2.8, 39.88], [-0.94, 5.59, 38.51], [-0.01, 2.8, 36.82], [-0.95, 5.6, 35.53], [-1.88, 3.73, 34.42], [0.92, 4.66, 34.42], [-0.01, 2.8, 33.31], [-0.94, 5.59, 32.01], [-0.01, 2.8, 30.33], [-0.96, 5.59, 28.93], [-1.87, 3.73, 27.77], [0.91, 4.67, 27.74], [-0.0, 2.79, 26.57], [-1.25, 5.66, 25.21], [-1.88, 8.39, 43.62], [-6.54, 3.73, 42.23], [-3.74, 9.32, 41.05], [-4.67, 2.8, 41.05], [-1.88, 8.39, 39.88], [-6.54, 3.73, 38.51], [-1.88, 8.39, 36.82], [-6.54, 3.73, 35.53], [-3.74, 9.32, 34.42], [-4.68, 2.8, 34.42], [-1.88, 8.39, 33.31], [-6.54, 3.73, 32.01], [-1.88, 8.39, 30.33], [-6.55, 3.74, 28.94], [-3.74, 9.33, 27.8], [-4.65, 2.79, 27.74], [-1.86, 8.42, 26.59], [-6.71, 3.78, 25.4], [-3.74, 4.66, 43.62], [-4.67, 7.46, 42.23], [-5.6, 5.59, 41.05], [-2.81, 6.53, 41.05], [-3.74, 4.66, 39.88], [-4.67, 7.46, 38.51], [-3.74, 4.66, 36.82], [-4.67, 7.46, 35.53], [-5.61, 5.59, 34.42], [-2.81, 6.53, 34.42], [-3.74, 4.66, 33.31], [-4.67, 7.46, 32.01], [-3.74, 4.66, 30.33], [-4.66, 7.46, 28.94], [-5.6, 5.6, 27.79], [-2.8, 6.53, 27.83], [-3.75, 4.68, 26.57], [-4.5, 7.41, 25.41]], "relaxed_positions_A": [[-1.73, 3.9, 6.78], [-3.83, 5.47, 7.6], [-3.74, 3.71, 8.91], [-1.88, 5.58, 8.91], [-1.91, 3.67, 10.2], [-3.68, 5.67, 11.07], [-1.86, 3.73, 12.95], [-3.73, 5.59, 13.8], [-3.73, 3.73, 15.1], [-1.86, 5.59, 15.1], [-1.86, 3.73, 16.39], [-3.73, 5.59, 17.24], [-1.87, 3.72, 19.15], [-3.76, 5.48, 20.03], [-3.74, 3.65, 21.35], [-1.93, 5.55, 21.31], [-1.87, 3.73, 22.64], [-3.91, 4.56, 24.01], [-1.73, 7.63, 6.78], [-3.83, 9.2, 7.6], [-3.74, 7.44, 8.91], [-1.88, 9.3, 8.91], [-1.91, 7.4, 10.2], [-3.68, 9.4, 11.07], [-1.86, 7.46, 12.95], [-3.73, 9.32, 13.8], [-3.73, 7.46, 15.1], [-1.86, 9.32, 15.1], [-1.86, 7.46, 16.39], [-3.73, 9.32, 17.24], [-1.68, 7.47, 19.13], [-3.73, 9.32, 19.93], [-3.77, 7.43, 21.12], [-1.85, 9.25, 21.22], [-2.0, 7.5, 22.56], [-3.73, 9.32, 22.99], [-5.46, 3.9, 6.78], [-0.1, 1.75, 7.6], [3.71, 7.44, 8.91], [-5.61, 5.58, 8.91], [-5.64, 3.67, 10.2], [0.05, 1.94, 11.07], [-5.59, 3.73, 12.95], [0.0, 1.86, 13.8], [0.0, 0.0, 15.1], [-5.59, 5.59, 15.1], [-5.59, 3.73, 16.39], [0.0, 1.86, 17.24], [-5.41, 3.6, 19.12], [0.03, 1.98, 20.03], [-7.42, 3.75, 21.12], [-5.6, 5.59, 21.37], [-5.63, 3.62, 22.59], [0.17, 2.9, 24.01], [-5.46, 7.63, 6.78], [-0.1, 5.47, 7.6], [-0.02, 3.71, 8.91], [1.84, 5.58, 8.91], [1.82, 3.67, 10.2], [0.05, 5.67, 11.07], [1.86, 3.73, 12.95], [0.0, 5.59, 13.8], [0.0, 3.73, 15.1], [1.86, 5.59, 15.1], [1.86, 3.73, 16.39], [0.0, 5.59, 17.24], [1.68, 3.85, 19.12], [-0.02, 5.65, 19.98], [0.01, 3.81, 21.35], [1.85, 5.67, 21.22], [1.9, 3.84, 22.59], [1.37, 5.88, 24.19], [2.0, 7.63, 6.78], [-0.1, 9.2, 7.6], [-0.02, 7.44, 8.91], [-1.88, 1.85, 8.91], [1.82, 7.4, 10.2], [-3.68, 1.94, 11.07], [1.86, 7.46, 12.95], [-3.73, 1.86, 13.8], [0.0, 7.46, 15.1], [-1.86, 1.86, 15.1], [1.86, 7.46, 16.39], [-3.73, 1.86, 17.24], [1.67, 7.45, 19.13], [0.02, 9.27, 19.98], [-0.0, 7.46, 21.51], [-1.8, 1.91, 21.31], [2.0, 7.41, 22.56], [-1.38, 9.04, 24.2], [1.86, 6.52, 43.33], [-2.8, 1.86, 41.94], [-0.0, 7.46, 40.76], [-0.94, 0.93, 40.76], [1.86, 6.53, 39.59], [-2.8, 1.86, 38.22], [1.86, 6.53, 36.53], [-2.8, 1.87, 35.24], [-0.01, 7.46, 34.13], [-0.94, 0.93, 34.13], [1.86, 6.53, 33.02], [-2.8, 1.86, 31.72], [1.86, 6.53, 30.04], [-2.81, 1.88, 28.73], [-0.01, 7.46, 27.58], [-0.95, 0.94, 27.68], [1.86, 6.52, 26.52], [-2.47, 1.79, 25.04], [-0.01, 2.8, 43.33], [-0.94, 5.59, 41.94], [-1.87, 3.73, 40.76], [0.93, 4.66, 40.76], [-0.01, 2.8, 39.59], [-0.94, 5.59, 38.22], [-0.01, 2.8, 36.53], [-0.94, 5.6, 35.24], [-1.87, 3.73, 34.13], [0.92, 4.66, 34.13], [-0.01, 2.8, 33.02], [-0.94, 5.59, 31.72], [-0.01, 2.8, 30.04], [-0.93, 5.58, 28.73], [-1.87, 3.73, 27.59], [0.92, 4.66, 27.56], [-0.01, 2.77, 26.48], [-1.26, 5.67, 25.04], [-1.87, 8.39, 43.33], [-6.53, 3.73, 41.94], [-3.73, 9.32, 40.76], [-4.67, 2.8, 40.76], [-1.87, 8.39, 39.59], [-6.53, 3.73, 38.22], [-1.87, 8.39, 36.53], [-6.53, 3.73, 35.24], [-3.74, 9.32, 34.13], [-4.67, 2.8, 34.13], [-1.87, 8.39, 33.02], [-6.53, 3.73, 31.72], [-1.87, 8.39, 30.04], [-6.53, 3.74, 28.74], [-3.73, 9.32, 27.64], [-4.66, 2.8, 27.56], [-1.87, 8.4, 26.52], [-6.81, 3.84, 25.25], [-3.74, 4.66, 43.33], [-4.67, 7.46, 41.94], [-5.6, 5.59, 40.76], [-2.8, 6.53, 40.76], [-3.74, 4.66, 39.59], [-4.67, 7.46, 38.22], [-3.73, 4.66, 36.53], [-4.67, 7.46, 35.24], [-5.6, 5.59, 34.13], [-2.81, 6.53, 34.13], [-3.74, 4.66, 33.02], [-4.67, 7.46, 31.72], [-3.73, 4.66, 30.04], [-4.67, 7.45, 28.74], [-5.6, 5.59, 27.61], [-2.79, 6.52, 27.68], [-3.73, 4.69, 26.48], [-4.39, 7.35, 25.25]], "largest_force_eV_per_A": 0.11}, "notes_on_the_results": {"warnings": ["The joined cell has rearranged, moving an atom of F in BiOF by 1.6 Å, and another search could end elsewhere.", "The crystals have begun to react or mix, and the values include that. These atoms have lost at least half of their shortest bonds to their own crystal, and are bonded to the other: 4 F of BiOF (from Bi to Nd).", "The comparison with measurements had no search of the whole zone, and took every spin–orbit shift from r²SCAN, so it doesn't test how the edges of BiOF are found here."]}, "run_times": ["structure search with the learned potential PET-MAD and D3 (162 atoms): 587 s on 16 vCPUs (AMD EPYC).", "r²SCAN+rVV10 potentials and edges of a bulk crystal in our DFT code, 2 runs (6 atoms): 4 to 5 s each on 16 vCPUs (AMD EPYC).", "HSE06 band edges of a bulk crystal in our DFT code (6 atoms): 6 s on 16 vCPUs (AMD EPYC).", "HSE06 band edges of a bulk crystal in our DFT code (6 atoms): 30 s on 16 vCPUs (Intel Xeon).", "r²SCAN+rVV10 relaxation of a slab in our DFT code, 3 runs (72 to 162 atoms): 33 to 747 s each on 16 vCPUs (AMD EPYC).", "r²SCAN+rVV10 single point of a slab in our DFT code, 3 runs (72 to 162 atoms): 35 to 392 s each on 16 vCPUs (AMD EPYC).", "HSE06 band edges of BiOF, at listed points and over the zone, in our DFT code (6 atoms): 12 s on 16 vCPUs (AMD EPYC).", "HSE06 band edges of BiOF over the zone, without and with spin–orbit coupling, each started from r²SCAN, in our DFT code (6 atoms): 38 s on 16 vCPUs (Intel Xeon).", "HSE06 band edges of NdOCl, at listed points and over the zone, in our DFT code (6 atoms): 11 s on 16 vCPUs (Intel Xeon)."]}